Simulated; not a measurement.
{"material": "C2/m CuAl(001) on Fm-3m PbS(100)", "family": "metals on semiconductors and insulators", "design": {"substrate": "PbS", "film": "CuAl", "fit": 1}, "method": "One abrupt interface between two stoichiometric slabs in vacuum, at 0 K, with the film strained to the substrate. Indices are on the axes of each space group's standard setting. Each crystal was relaxed beforehand in r²SCAN+rVV10 in VASP. The learned potential PET-MAD ranked its faces and endings, and with D3 chose the arrangement, and but for magnetic metals and some other magnets set the film's thinning and inner displacements and each slab's far face, which DFT holds as they are. r²SCAN+rVV10 in our DFT code (PAW, 480 eV, dipole correction) relaxed up to 6 Å on each side of the interface, and the same atoms of each slab alone, for up to three pairs of endings. The values are those of the pair with the highest work of separation less the cost of its two cuts, which is the potential's less what the bare slabs gain in DFT. Band edges are those of the unstrained bulk crystals in HSE06, plus any spin–orbit shift, lined up by the atoms' potentials in each slab's middle, and followed to the interface along any field there. The spin–orbit shifts of PbS are HSE06's own, on that build. They're how far the whole zone's edges move, against the mean potential, when the coupling is turned on.", "check_against_measurements": {"summary": "The barriers were compared with published measurements on 249 pairs, whatever face was measured and with a pair's two barriers related by its measured gap, and were 0.45 eV off for electrons and 0.53 for holes (root mean square), with the largest misses on wide gaps. Their differences between two substrates under one metal beat predicting none, though for electrons only narrowly without the gaps of over 5 eV, but those between two metals on one substrate didn't: they were 0.44 eV off against 0.38, though 70% of those measured at 0.2 eV or more had the right sign. The works were compared with those of 62 pairs, mostly from liquid drops on ceramics or glass and then raised by 28% (the median by which the solid metals' calculated surface energies exceed their liquids' measured surface tensions), and were 0.76 J/m² too high on average, most of all on nitrides, SiC and diamond, and their differences were worse than predicting none (1.04 against 0.54 J/m²). The dipole is unchecked. Where two metals' barriers were calculated to differ by 0.65 eV or more, the measured difference was typically a third of that, so a ranking of metals is the calculation's, and may not hold in real contacts. The 25 electron barriers that were calculated at 0.6 eV or less, with 1.5 eV or more for holes, were 0.5 eV too low on average. About a fifth of the library was added after this comparison: most of its magnets, ordered alloys and semimetals, every crystal of over 24 atoms, and those with Pr, Nd or a noble gas. Eleven electron barriers with those metals, seven of them Cr's, were then 0.77 eV off, or 0.43 without Cr on BN, which was 2.2 eV too low. Three more were stopped unfinished.", "properties": {"electron barrier": {"bar": "missed, with an error in a change of substrate of 0.63 eV, against a bar of 0.40 and 1.31 for predicting no change", "least_change_taken_as_resolved": "0.65 eV"}, "hole barrier": {"bar": "missed, with an error in a change of substrate of 0.80 eV, against a bar of 0.40 and 1.71 for predicting no change", "least_change_taken_as_resolved": "0.8 eV"}}, "failed": {"a barrier's change between two metals on one substrate": "an error of 0.44 eV, against a bar of 0.40 and 0.38 for predicting no change", "work of separation": "an error in a change of 1.04 J/m², against a bar of 0.45 and 0.54 for predicting no change"}}, "known_limit": "Against measurements of liquid metals on crystals with a gap, this method's works of separation did worse than predicting no change. They are those of ideal, clean faces, and can be many times the measured ones, above all on diamond, SiC and nitrides. Our DFT code often warns that a k-mesh, which is shifted off Γ, lacks the crystal's symmetry. For 107 bulk crystals with that warning, the HSE06 gaps were within 0.1 eV of VASP's. Its effect on the slabs is untested.", "warnings": ["Nothing tests how far the two crystals would react in time, or whether this interface could be grown. Other faces, endings or oxygen contents can give very different values."], "caution": "Some of these results are doubtful; see the notes after them.", "substrate": {"formula": "PbS", "space_group": "Fm-3m", "lattice_lengths_A": [5.944, 5.944, 5.944], "face": "(100)", "cells_in_the_ending": 1, "outer_planes_before_relaxing": "PbS, PbS at 3.0 Å", "on_the_relaxed_bare_face": "each element's outermost atom lies at a depth of 0.0 Å for Pb and 0.0 Å for S", "hse06_gap_eV": 0.3, "r2scan_rvv10_gap_without_spin_orbit_coupling_eV": 0.59, "spin_orbit_coupling_included": true, "bare_ionisation_energy_eV": 4.4, "bare_electron_affinity_eV": 4.1}, "film": {"formula": "CuAl", "space_group": "C2/m", "lattice_lengths_A": [11.932, 4.062, 6.834], "face": "(001)", "cells_in_the_ending": 1, "outer_planes_before_relaxing": "Cu₂, Al₂ at 1.4 Å, Al at 1.7 Å, Cu₂ at 3.0 Å", "on_the_relaxed_bare_face": "each element's outermost atom lies at a depth of 0.0 Å for Cu and 1.2 Å for Al", "note": "The lattice lengths are the unstrained crystal's, and the bare levels the strained film's.", "bare_work_function_eV": 4.43}, "fit": "3 cells of CuAl(001) on 4 of PbS(100), with [130] along [011], in 70.7 Å² and 154 atoms; the film is strained by −0.4% and −2.4% in the plane and +1.1% along its normal", "values": {"electron_barrier_eV": null, "hole_barrier_eV": null, "work_of_separation_J_per_m2": 1.22, "shortest_distance_across_A": 2.28, "interface_dipole_eV": null}, "standard_errors": {"electron_barrier_eV": null, "hole_barrier_eV": null, "interface_dipole_eV": null}, "definitions": {"electron_barrier_eV": "The substrate's conduction edge less the Fermi level.", "hole_barrier_eV": "The Fermi level less the substrate's valence edge.", "work_of_separation_J_per_m2": "The energy to part the interface into two relaxed slabs, with the film still strained.", "shortest_distance_across_A": "The shortest distance between an atom of the substrate and one of the film.", "interface_dipole_eV": "How far joining raises the film's levels against the substrate's, from where a common vacuum level puts them.", "standard_errors": "Rough allowances for tied endings, a field in a slab, charge in r²SCAN's bands or a semimetal's gap on the k-mesh. They aren't statistical, and leave out the method's own error."}, "search": ["the learned potential PET-MAD, with D3's dispersion, relaxed 30 placings of 3 pairs of endings, and has a work of separation of 1.32 J/m² for this one", "PbS ends, before relaxing and in one cell of its face, in PbS, PbS at 3.0 Å", "CuAl ends, before relaxing and in one cell of its face, in Cu₂, Al₂ at 1.4 Å, Al at 1.7 Å, Cu₂ at 3.0 Å"], "other_endings": null, "bonding": "shortest distance across 2.28 Å (Cu–S, the film's atom first); contacts within 1.17 times their covalent radii and 0.7 Å of both atoms' shortest: Cu–S 8.5 per nm² at 2.28–2.40 Å, Cu–Pb 7.1 per nm² at 2.71–2.93 Å", "structure": {"cell_A": [[8.407, 0.0, 0.0], [0.0, 8.407, 0.0], [0.0, 0.0, 51.84]], "symbols": "Pb S Pb S Pb S Pb S Pb S Pb S Pb S Pb S Pb S Pb S Pb S Pb S Pb S Pb S Pb S Pb S Pb S Pb S Pb S Pb S Pb S Pb S Pb S Pb S Pb S Pb S Pb S Pb S Pb S Pb S Pb S Pb S Al Cu Al Cu Cu Al Al Al Cu Cu Al Cu Al Cu Cu Al Al Al Cu Cu Al Cu Al Cu Cu Al Al Al Cu Cu Al Cu Al Cu Cu Al Al Al Cu Cu Al Cu Al Cu Cu Al Al Al Cu Cu Al Cu Al Cu Cu Al Al Al Cu Cu Al Cu Al Cu Cu Al Al Al Cu Cu Al Cu Al Cu Cu Al Al Al Cu Cu Al Cu Al Cu Cu Al Al Al Cu Cu", "substrate_atoms": 64, "positions_from_the_learned_potential_A": [[2.11, 2.1, 6.67], [0.01, 0.01, 6.71], [0.0, 8.4, 9.49], [2.11, 2.1, 9.44], [2.1, 2.1, 12.6], [0.0, 0.0, 12.6], [0.0, 0.0, 15.57], [2.1, 2.1, 15.57], [2.1, 2.1, 18.54], [0.0, 0.0, 18.54], [0.0, 0.0, 21.51], [2.1, 2.1, 21.51], [2.11, 2.09, 24.41], [0.02, 0.02, 24.47], [8.27, 8.33, 27.46], [2.4, 1.84, 28.18], [2.11, 6.31, 6.67], [0.01, 4.21, 6.71], [0.0, 4.2, 9.49], [2.11, 6.3, 9.44], [2.1, 6.3, 12.6], [0.0, 4.2, 12.6], [0.0, 4.2, 15.57], [2.1, 6.3, 15.57], [2.1, 6.3, 18.54], [0.0, 4.2, 18.54], [0.0, 4.2, 21.51], [2.1, 6.3, 21.51], [2.06, 6.3, 24.52], [8.4, 4.22, 24.42], [0.2, 4.02, 27.81], [2.04, 6.36, 27.43], [6.31, 2.1, 6.67], [4.21, 0.01, 6.71], [4.21, 8.4, 9.49], [6.31, 2.1, 9.44], [6.3, 2.1, 12.6], [4.2, 0.0, 12.6], [4.2, 0.0, 15.57], [6.3, 2.1, 15.57], [6.3, 2.1, 18.54], [4.2, 0.0, 18.54], [4.2, 0.0, 21.51], [6.3, 2.1, 21.51], [6.32, 2.16, 24.53], [4.17, 0.04, 24.47], [4.37, 8.24, 27.44], [6.28, 2.2, 27.43], [6.31, 6.31, 6.67], [4.21, 4.21, 6.71], [4.21, 4.2, 9.49], [6.31, 6.3, 9.44], [6.3, 6.3, 12.6], [4.2, 4.2, 12.6], [4.2, 4.2, 15.57], [6.3, 6.3, 15.57], [6.3, 6.3, 18.54], [4.2, 4.2, 18.54], [4.2, 4.2, 21.51], [6.3, 6.3, 21.51], [6.35, 6.26, 24.37], [4.21, 4.2, 24.48], [4.31, 4.36, 27.45], [6.49, 6.14, 27.3], [2.14, 2.12, 45.17], [8.14, 1.72, 45.16], [2.95, 6.91, 45.05], [1.29, 0.16, 43.99], [3.79, 0.47, 43.92], [8.08, 1.78, 42.65], [2.49, 1.77, 42.4], [2.48, 7.38, 42.14], [1.16, 3.09, 40.93], [0.9, 0.56, 40.87], [4.86, 7.8, 39.62], [2.45, 7.41, 39.59], [2.83, 1.42, 39.57], [1.2, 3.05, 38.32], [0.94, 0.52, 38.22], [2.41, 7.43, 37.0], [8.02, 1.84, 36.76], [2.43, 1.84, 36.52], [3.9, 0.35, 35.3], [3.64, 6.23, 35.2], [2.01, 7.85, 33.96], [2.39, 1.87, 34.02], [8.38, 1.49, 33.89], [3.96, 0.29, 32.7], [3.71, 6.16, 32.6], [2.32, 1.92, 31.58], [2.39, 7.44, 31.12], [7.96, 1.9, 30.94], [1.12, 0.57, 29.79], [3.59, 0.66, 29.88], [7.74, 7.72, 45.17], [5.34, 7.32, 45.16], [0.15, 4.11, 45.05], [6.89, 5.77, 43.99], [0.99, 6.07, 43.92], [5.28, 7.38, 42.65], [8.09, 7.37, 42.4], [8.08, 4.58, 42.14], [6.77, 0.29, 40.93], [6.5, 6.16, 40.87], [2.06, 5.0, 39.62], [8.05, 4.61, 39.59], [0.03, 7.03, 39.57], [6.81, 0.25, 38.32], [6.55, 6.13, 38.22], [8.02, 4.63, 37.0], [5.22, 7.44, 36.76], [8.03, 7.44, 36.52], [1.1, 5.95, 35.3], [0.84, 3.42, 35.2], [7.6, 5.06, 33.95], [8.0, 7.47, 33.9], [5.59, 7.07, 33.92], [1.1, 5.95, 32.63], [0.8, 3.46, 32.64], [7.94, 7.52, 31.19], [8.02, 4.64, 30.9], [5.18, 7.48, 30.86], [6.63, 6.02, 29.58], [0.93, 6.3, 29.54], [4.94, 4.92, 45.17], [2.54, 4.52, 45.16], [5.75, 1.31, 45.05], [4.09, 2.97, 43.99], [6.59, 3.27, 43.92], [2.48, 4.58, 42.65], [5.29, 4.57, 42.4], [5.28, 1.77, 42.14], [3.97, 5.89, 40.93], [3.7, 3.36, 40.87], [7.67, 2.19, 39.62], [5.25, 1.81, 39.59], [5.64, 4.22, 39.57], [4.0, 5.85, 38.32], [3.74, 3.32, 38.22], [5.21, 1.83, 37.0], [2.42, 4.64, 36.76], [5.23, 4.64, 36.52], [6.7, 3.15, 35.3], [6.45, 0.62, 35.2], [4.81, 2.24, 33.96], [5.19, 4.66, 33.91], [2.77, 4.29, 33.89], [6.71, 3.15, 32.63], [6.5, 0.55, 32.6], [5.14, 4.71, 31.2], [5.21, 1.87, 31.12], [2.35, 4.69, 30.94], [3.68, 3.13, 29.79], [6.35, 3.31, 29.55]], "relaxed_positions_A": [[2.11, 2.1, 6.67], [0.01, 0.01, 6.71], [0.0, 8.4, 9.49], [2.11, 2.1, 9.44], [2.1, 2.1, 12.6], [0.0, 0.0, 12.6], [0.0, 0.0, 15.57], [2.1, 2.1, 15.57], [2.1, 2.1, 18.54], [0.0, 0.0, 18.54], [0.0, 0.0, 21.51], [2.1, 2.1, 21.51], [2.11, 2.1, 24.37], [0.0, 0.01, 24.41], [8.32, 8.28, 27.44], [2.33, 1.91, 28.32], [2.11, 6.31, 6.67], [0.01, 4.21, 6.71], [0.0, 4.2, 9.49], [2.11, 6.3, 9.44], [2.1, 6.3, 12.6], [0.0, 4.2, 12.6], [0.0, 4.2, 15.57], [2.1, 6.3, 15.57], [2.1, 6.3, 18.54], [0.0, 4.2, 18.54], [0.0, 4.2, 21.51], [2.1, 6.3, 21.51], [2.06, 6.29, 24.48], [8.4, 4.22, 24.41], [0.19, 4.04, 27.8], [2.01, 6.37, 27.4], [6.31, 2.1, 6.67], [4.21, 0.01, 6.71], [4.21, 8.4, 9.49], [6.31, 2.1, 9.44], [6.3, 2.1, 12.6], [4.2, 0.0, 12.6], [4.2, 0.0, 15.57], [6.3, 2.1, 15.57], [6.3, 2.1, 18.54], [4.2, 0.0, 18.54], [4.2, 0.0, 21.51], [6.3, 2.1, 21.51], [6.33, 2.15, 24.48], [4.18, 0.03, 24.44], [4.33, 8.3, 27.39], [6.27, 2.22, 27.4], [6.31, 6.31, 6.67], [4.21, 4.21, 6.71], [4.21, 4.2, 9.49], [6.31, 6.3, 9.44], [6.3, 6.3, 12.6], [4.2, 4.2, 12.6], [4.2, 4.2, 15.57], [6.3, 6.3, 15.57], [6.3, 6.3, 18.54], [4.2, 4.2, 18.54], [4.2, 4.2, 21.51], [6.3, 6.3, 21.51], [6.34, 6.28, 24.36], [4.2, 4.2, 24.41], [4.36, 4.32, 27.44], [6.4, 6.25, 27.33], [2.13, 2.12, 45.3], [8.13, 1.72, 45.29], [2.94, 6.91, 45.18], [1.28, 0.16, 44.12], [3.78, 0.47, 44.05], [8.07, 1.78, 42.78], [2.48, 1.77, 42.53], [2.47, 7.38, 42.27], [1.15, 3.09, 41.06], [0.88, 0.56, 41.0], [4.85, 7.8, 39.75], [2.44, 7.41, 39.72], [2.82, 1.42, 39.7], [1.19, 3.05, 38.45], [0.93, 0.52, 38.35], [2.4, 7.43, 37.13], [8.01, 1.83, 36.89], [2.42, 1.84, 36.65], [3.89, 0.35, 35.43], [3.63, 6.22, 35.33], [2.02, 7.83, 34.05], [2.38, 1.87, 34.12], [8.35, 1.5, 34.0], [3.95, 0.29, 32.77], [3.73, 6.14, 32.68], [2.33, 1.92, 31.62], [2.4, 7.41, 31.17], [7.96, 1.88, 31.0], [1.12, 0.52, 29.83], [3.61, 0.63, 29.9], [7.73, 7.72, 45.3], [5.33, 7.32, 45.29], [0.14, 4.11, 45.18], [6.88, 5.77, 44.12], [0.98, 6.07, 44.05], [5.27, 7.38, 42.78], [8.08, 7.37, 42.53], [8.07, 4.58, 42.27], [6.76, 0.29, 41.06], [6.49, 6.16, 41.0], [2.05, 5.0, 39.75], [8.04, 4.61, 39.72], [0.02, 7.03, 39.7], [6.79, 0.25, 38.45], [6.54, 6.12, 38.35], [8.01, 4.63, 37.13], [5.21, 7.44, 36.89], [8.02, 7.44, 36.65], [1.09, 5.95, 35.43], [0.83, 3.42, 35.33], [7.61, 5.04, 34.04], [8.0, 7.47, 34.02], [5.57, 7.08, 34.04], [1.09, 5.95, 32.74], [0.81, 3.43, 32.7], [7.97, 7.5, 31.23], [8.02, 4.63, 30.95], [5.19, 7.46, 30.92], [6.66, 5.99, 29.58], [0.98, 6.27, 29.53], [4.93, 4.92, 45.3], [2.53, 4.52, 45.29], [5.74, 1.3, 45.18], [4.08, 2.97, 44.12], [6.58, 3.27, 44.05], [2.46, 4.58, 42.78], [5.28, 4.57, 42.53], [5.27, 1.77, 42.27], [3.95, 5.89, 41.06], [3.69, 3.36, 41.0], [7.65, 2.19, 39.75], [5.24, 1.81, 39.72], [5.62, 4.22, 39.7], [3.99, 5.85, 38.45], [3.73, 3.32, 38.35], [5.2, 1.83, 37.13], [2.41, 4.64, 36.89], [5.22, 4.64, 36.65], [6.69, 3.15, 35.43], [6.43, 0.62, 35.33], [4.82, 2.22, 34.05], [5.18, 4.65, 34.02], [2.74, 4.3, 34.0], [6.7, 3.15, 32.74], [6.51, 0.52, 32.68], [5.15, 4.68, 31.23], [5.24, 1.84, 31.17], [2.36, 4.69, 31.0], [3.72, 3.12, 29.83], [6.38, 3.27, 29.53]], "largest_force_eV_per_A": 0.018}, "notes_on_the_results": {"warnings": ["Spin–orbit coupling may close or invert PbS's gap, so its edges may be out by a few tenths of an eV.", "The Fermi level has reached r²SCAN's own conduction band, whose carriers hold it back, so the barriers are less sure. The edges are read just behind the relaxed atoms.", "The comparison with measurements had no search of the whole zone, and took every spin–orbit shift from r²SCAN, so it doesn't test how the edges of PbS are found here."], "why_null": "Values of electron_barrier_eV, hole_barrier_eV, interface_dipole_eV and other_endings that aren't known to be sound are left out."}, "run_times": ["structure search with the learned potential PET-MAD and D3 (154 atoms): 355 s on 16 vCPUs (AMD EPYC).", "r²SCAN+rVV10 potentials and edges of a bulk crystal in our DFT code (2 atoms): 5 s on 16 vCPUs (AMD EPYC).", "HSE06 band edges of a bulk crystal in our DFT code (2 atoms): 8 s on 16 vCPUs (AMD EPYC).", "r²SCAN+rVV10 relaxation of a slab in our DFT code, 7 runs (64 to 154 atoms): 20 to 356 s each on 16 vCPUs (AMD EPYC).", "r²SCAN+rVV10 single point of a slab in our DFT code, 7 runs (64 to 154 atoms): 45 to 597 s each on 16 vCPUs (AMD EPYC, Intel Xeon).", "HSE06 band edges of PbS, at listed points and over the zone, in our DFT code (2 atoms): 9 s on 16 vCPUs (AMD EPYC).", "HSE06 band edges of PbS over the zone, without and with spin–orbit coupling, each started from r²SCAN, in our DFT code (2 atoms): 54 s on 16 vCPUs (Intel Xeon)."]}